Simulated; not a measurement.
{"material": "Fd-3m Ca₂Ta₂O₇(100) on Fm-3m NdN(100)", "family": "junctions of semiconductors and insulators", "design": {"substrate": "NdN", "film": "Ca2Ta2O7", "fit": 1}, "method": "One abrupt interface between two stoichiometric slabs in vacuum, at 0 K, with the film strained to the substrate. Indices are on the axes of each space group's standard setting. Each crystal was relaxed beforehand in r²SCAN+rVV10 in VASP. The learned potential PET-MAD ranked its faces and endings, and with D3 chose the arrangement, and but for magnetic metals and some other magnets set the film's thinning and inner displacements and each slab's far face, which DFT holds as they are. r²SCAN+rVV10 in our DFT code (PAW, 480 eV, dipole correction) relaxed up to 6 Å on each side of the interface, and the same atoms of each slab alone, for up to three pairs of endings. The values are those of the pair with the highest work of separation less the cost of its two cuts, which is the potential's less what the bare slabs gain in DFT. Band edges are those of the unstrained bulk crystals in HSE06, plus any spin–orbit shift from r²SCAN in VASP, lined up by the atoms' potentials in each slab's middle, and followed to the interface along any field there.", "check_against_measurements": {"summary": "The valence offsets were compared with published measurements on 103 pairs, whatever face was measured, and the conduction offsets on 40, many of them derived from measured gaps. They were 0.91 and 0.93 eV off (root mean square). Half of the valence offsets were within 0.38 eV, but 19 missed by over 1 eV, and the worst by 3.9 eV. Sorted afterwards, those with a face that is said to be made neutral by a partly filled plane, or with a warning of a field, did no better than predicting no change, and those with a gap of over 6 eV were about 1.2 eV off. The work and the dipole are unchecked. About a fifth of the library was added after this comparison: most of its magnets, ordered alloys and semimetals, every crystal of over 24 atoms, and those with Pr, Nd or a noble gas.", "properties": {"valence offset": {"bar": "missed, with a mean error in a change of 0.92 eV, against a bar of 0.35 and 1.76 for predicting no change", "least_change_taken_as_resolved": "0.95 eV"}, "conduction offset": {"bar": "missed, with a mean error in a change of 0.70 eV, against a bar of 0.35 and 1.42 for predicting no change", "least_change_taken_as_resolved": "0.95 eV"}}}, "known_limit": "Our DFT code often warns that a k-mesh, which is shifted off Γ, lacks the crystal's symmetry. For 107 bulk crystals with that warning, the HSE06 gaps were within 0.1 eV of VASP's. Its effect on the slabs is untested.", "warnings": ["The 4f electrons of Nd are held in the core, as for a trivalent atom, by pslibrary's PAW files with an added f projector that was set by agreement with VASP.", "In real NdN, 4f levels can lie inside this gap, which may then be narrower, and neither code has them.", "Nothing tests how far the two crystals would react in time, or whether this interface could be grown. Other faces, endings or oxygen contents can give very different values."], "caution": "Some of these results are doubtful; see the notes after them.", "substrate": {"formula": "NdN", "space_group": "Fm-3m", "lattice_lengths_A": [5.144, 5.144, 5.144], "face": "(100)", "cells_in_the_ending": 1, "outer_planes_before_relaxing": "NdN, NdN at 2.6 Å", "on_the_relaxed_bare_face": "each element's outermost atom lies at a depth of 0.0 Å for Nd and 0.1 Å for N", "hse06_gap_eV": 0.5, "r2scan_rvv10_gap_without_spin_orbit_coupling_eV": 0.09, "spin_orbit_coupling_included": true, "bare_ionisation_energy_eV": 3.61, "bare_electron_affinity_eV": 3.12}, "film": {"formula": "Ca2Ta2O7", "space_group": "Fd-3m", "lattice_lengths_A": [10.412, 10.412, 10.412], "face": "(100)", "cells_in_the_ending": 1, "outer_planes_before_relaxing": "O, CaTa at 1.3 Å, O at 2.0 Å, O₄ at 2.6 Å (the cut goes through a plane of O₅, and leaves it partly filled, with O)", "on_the_relaxed_bare_face": "each element's outermost atom lies at a depth of 0.0 Å for O, 0.9 Å for Ca and 0.9 Å for Ta", "note": "The lattice lengths are the unstrained crystal's, and the bare levels the strained film's.", "hse06_gap_eV": 3.71, "r2scan_rvv10_gap_without_spin_orbit_coupling_eV": 2.78, "spin_orbit_coupling_included": true, "bare_ionisation_energy_eV": 7.54, "bare_electron_affinity_eV": 3.83}, "fit": "1 cell of Ca₂Ta₂O₇(100) on 4 of NdN(100), with [01-1] along [011], in 52.9 Å² and 149 atoms; the film is strained by −1.2% and −1.2% in the plane and +0.9% along its normal", "values": {"valence_offset_eV": -1.57, "conduction_offset_eV": 1.65, "work_of_separation_J_per_m2": 1.75, "shortest_distance_across_A": 1.95, "interface_dipole_eV": 2.37, "alignment": "straddling (type I), with the lower conduction edge in NdN and the higher valence edge in NdN"}, "standard_errors": {}, "definitions": {"valence_offset_eV": "The film's valence edge less the substrate's.", "conduction_offset_eV": "The film's conduction edge less the substrate's.", "work_of_separation_J_per_m2": "The energy to part the interface into two relaxed slabs, with the film still strained.", "shortest_distance_across_A": "The shortest distance between an atom of the substrate and one of the film.", "interface_dipole_eV": "How far joining raises the film's levels against the substrate's, from where a common vacuum level puts them."}, "search": ["the learned potential PET-MAD, with D3's dispersion, relaxed 32 placings, and has a work of separation of 1.76 J/m² for this one", "NdN ends, before relaxing and in one cell of its face, in NdN, NdN at 2.6 Å", "Ca₂Ta₂O₇ ends, before relaxing and in one cell of its face, in O, CaTa at 1.3 Å, O at 2.0 Å, O₄ at 2.6 Å (the cut goes through a plane of O₅, and leaves it partly filled, with O)", "the potential has no spin, and was given La in place of Nd"], "other_endings": [], "bonding": "shortest distance across 1.95 Å (Ta–N, the film's atom first); contacts within 1.17 times their covalent radii and 0.7 Å of both atoms' shortest: Ta–N 1.9 per nm² at 1.95 Å, O–Nd 7.6 per nm² at 2.38–2.51 Å, Ca–N 1.9 per nm² at 2.48 Å", "structure": {"cell_A": [[7.275, 0.0, 0.0], [0.0, 7.275, 0.0], [0.0, 0.0, 56.0]], "symbols": "Nd N Nd N Nd N Nd N Nd N Nd N Nd N Nd N Nd N Nd N Nd N Nd N Nd N Nd N Nd N Nd N Nd N Nd N Nd N Nd N Nd N Nd N Nd N Nd N Nd N Nd N Nd N Nd N Nd N Nd N Nd N Nd N Nd N Nd N Nd N Nd N O Ca Ta O O O O O O Ca Ca Ta Ta O O O O O O O Ca Ca Ta Ta O O O O O O O Ca Ca Ta Ta O O O O O O O Ca Ca Ta Ta O O O O O O O Ca Ca Ta Ta O O O O O O O Ca Ca Ta Ta O O O O O O Ca Ta O", "substrate_atoms": 72, "positions_from_the_learned_potential_A": [[0.0, 0.0, 6.97], [1.82, 1.81, 7.09], [1.82, 1.82, 9.56], [7.27, 0.0, 9.46], [0.0, 0.0, 12.23], [1.82, 1.82, 12.23], [1.82, 1.82, 14.8], [0.0, 7.28, 14.8], [0.0, 0.0, 17.37], [1.82, 1.82, 17.37], [1.82, 1.82, 19.94], [0.0, 0.0, 19.94], [0.0, 0.0, 22.51], [1.82, 1.82, 22.51], [1.82, 1.82, 25.14], [0.02, 7.25, 25.19], [7.24, 0.11, 27.85], [1.82, 1.83, 27.56], [0.0, 3.64, 6.97], [1.82, 5.45, 7.09], [1.82, 5.46, 9.56], [7.27, 3.64, 9.46], [7.28, 3.64, 12.23], [1.82, 5.46, 12.23], [1.82, 5.46, 14.8], [0.0, 3.64, 14.8], [0.0, 3.64, 17.37], [1.82, 5.46, 17.37], [1.82, 5.46, 19.94], [7.28, 3.64, 19.94], [0.0, 3.64, 22.51], [1.82, 5.46, 22.51], [1.82, 5.45, 25.17], [0.01, 3.66, 25.19], [7.23, 3.54, 27.83], [1.82, 5.38, 28.01], [3.64, 0.0, 6.97], [5.45, 1.81, 7.09], [5.46, 1.82, 9.56], [3.64, 0.0, 9.46], [3.64, 7.28, 12.23], [5.46, 1.82, 12.23], [5.46, 1.82, 14.8], [3.64, 7.28, 14.8], [3.64, 0.0, 17.37], [5.46, 1.82, 17.37], [5.46, 1.82, 19.94], [3.64, 7.28, 19.94], [3.64, 0.0, 22.51], [5.46, 1.82, 22.51], [5.46, 1.82, 25.12], [3.62, 7.25, 25.19], [3.67, 0.11, 27.85], [5.46, 1.82, 27.59], [3.64, 3.64, 6.97], [5.45, 5.45, 7.09], [5.46, 5.46, 9.56], [3.64, 3.64, 9.46], [3.64, 3.64, 12.23], [5.46, 5.46, 12.23], [5.46, 5.46, 14.8], [3.64, 3.64, 14.8], [3.64, 3.64, 17.37], [5.46, 5.46, 17.37], [5.46, 5.46, 19.94], [3.64, 3.64, 19.94], [3.64, 3.64, 22.51], [5.46, 5.46, 22.51], [5.46, 5.46, 25.21], [3.63, 3.66, 25.19], [3.68, 3.54, 27.83], [5.46, 5.48, 27.73], [7.19, 1.37, 49.03], [7.09, 3.49, 47.72], [7.25, 0.23, 47.63], [1.63, 7.01, 47.16], [1.41, 3.81, 46.47], [6.94, 1.54, 46.36], [6.07, 6.01, 47.09], [3.98, 1.38, 46.5], [5.43, 3.73, 45.99], [1.91, 5.57, 45.28], [1.9, 1.92, 45.39], [5.22, 1.87, 45.33], [5.58, 5.5, 45.24], [5.45, 0.05, 44.56], [1.83, 0.14, 43.97], [7.0, 5.22, 44.1], [3.98, 2.34, 43.93], [4.03, 5.15, 44.16], [6.79, 2.36, 43.88], [1.84, 3.83, 43.37], [3.62, 0.18, 42.65], [0.0, 0.18, 42.7], [0.02, 3.71, 42.7], [3.65, 3.8, 42.65], [5.46, 3.81, 41.96], [5.46, 0.18, 41.37], [0.41, 2.41, 41.36], [3.24, 5.22, 41.36], [3.23, 2.4, 41.37], [0.42, 5.23, 41.37], [1.82, 0.18, 40.78], [5.46, 2.0, 40.05], [5.46, 5.63, 40.05], [1.82, 5.64, 40.06], [1.82, 2.0, 40.05], [1.82, 3.82, 39.33], [5.46, 3.82, 38.74], [3.24, 1.59, 38.74], [0.41, 6.04, 38.74], [0.41, 1.59, 38.74], [3.23, 6.04, 38.74], [5.46, 0.18, 38.15], [0.0, 3.81, 37.43], [3.64, 3.82, 37.43], [3.64, 0.18, 37.43], [0.0, 0.18, 37.43], [1.82, 0.17, 36.7], [1.82, 3.82, 36.12], [4.05, 6.05, 36.11], [6.88, 1.58, 36.11], [6.87, 6.04, 36.12], [4.05, 1.59, 36.12], [5.46, 3.82, 35.53], [1.82, 5.7, 34.92], [1.82, 1.95, 34.9], [5.46, 2.01, 34.8], [5.46, 5.62, 34.8], [5.46, 0.17, 34.18], [1.82, 0.18, 33.71], [6.96, 5.19, 33.51], [4.03, 2.41, 33.48], [3.96, 5.19, 33.51], [6.89, 2.41, 33.47], [1.82, 2.68, 32.27], [3.58, 0.26, 32.37], [0.06, 0.26, 32.36], [0.16, 3.82, 32.21], [3.5, 3.82, 32.21], [5.46, 3.85, 31.76], [5.45, 0.08, 31.38], [1.82, 5.11, 32.07], [3.35, 4.03, 30.27], [0.29, 4.02, 30.27], [0.43, 6.75, 30.12], [5.46, 5.63, 30.23], [1.82, 5.5, 29.95], [3.2, 6.76, 30.12]], "relaxed_positions_A": [[0.0, 0.0, 6.97], [1.82, 1.81, 7.09], [1.82, 1.82, 9.56], [7.27, 0.0, 9.46], [0.0, 0.0, 12.23], [1.82, 1.82, 12.23], [1.82, 1.82, 14.8], [0.0, 7.28, 14.8], [0.0, 0.0, 17.37], [1.82, 1.82, 17.37], [1.82, 1.82, 19.94], [0.0, 0.0, 19.94], [0.0, 0.0, 22.51], [1.82, 1.82, 22.51], [1.82, 1.82, 25.08], [0.02, 7.25, 25.11], [7.24, 0.1, 27.67], [1.82, 1.84, 27.46], [0.0, 3.64, 6.97], [1.82, 5.45, 7.09], [1.82, 5.46, 9.56], [7.27, 3.64, 9.46], [7.28, 3.64, 12.23], [1.82, 5.46, 12.23], [1.82, 5.46, 14.8], [0.0, 3.64, 14.8], [0.0, 3.64, 17.37], [1.82, 5.46, 17.37], [1.82, 5.46, 19.94], [7.28, 3.64, 19.94], [0.0, 3.64, 22.51], [1.82, 5.46, 22.51], [1.82, 5.45, 25.08], [0.0, 3.65, 25.13], [7.24, 3.54, 27.69], [1.82, 5.38, 27.82], [3.64, 0.0, 6.97], [5.45, 1.81, 7.09], [5.46, 1.82, 9.56], [3.64, 0.0, 9.46], [3.64, 7.28, 12.23], [5.46, 1.82, 12.23], [5.46, 1.82, 14.8], [3.64, 7.28, 14.8], [3.64, 0.0, 17.37], [5.46, 1.82, 17.37], [5.46, 1.82, 19.94], [3.64, 7.28, 19.94], [3.64, 0.0, 22.51], [5.46, 1.82, 22.51], [5.46, 1.83, 25.05], [3.61, 7.25, 25.11], [3.67, 0.1, 27.67], [5.46, 1.82, 27.49], [3.64, 3.64, 6.97], [5.45, 5.45, 7.09], [5.46, 5.46, 9.56], [3.64, 3.64, 9.46], [3.64, 3.64, 12.23], [5.46, 5.46, 12.23], [5.46, 5.46, 14.8], [3.64, 3.64, 14.8], [3.64, 3.64, 17.37], [5.46, 5.46, 17.37], [5.46, 5.46, 19.94], [3.64, 3.64, 19.94], [3.64, 3.64, 22.51], [5.46, 5.46, 22.51], [5.46, 5.45, 25.14], [3.64, 3.65, 25.13], [3.67, 3.54, 27.69], [5.46, 5.49, 27.6], [7.19, 1.4, 48.91], [7.08, 3.51, 47.6], [7.24, 0.25, 47.51], [1.62, 7.03, 47.04], [1.4, 3.84, 46.35], [6.93, 1.57, 46.24], [6.07, 6.04, 46.97], [3.97, 1.4, 46.38], [5.42, 3.76, 45.87], [1.91, 5.59, 45.16], [1.9, 1.94, 45.27], [5.21, 1.9, 45.21], [5.58, 5.53, 45.12], [5.45, 0.08, 44.44], [1.83, 0.16, 43.85], [7.0, 5.24, 43.98], [3.98, 2.37, 43.81], [4.03, 5.17, 44.04], [6.78, 2.39, 43.76], [1.83, 3.85, 43.25], [3.62, 0.21, 42.53], [-0.0, 0.21, 42.58], [0.01, 3.73, 42.58], [3.64, 3.83, 42.53], [5.46, 3.84, 41.83], [5.46, 0.2, 41.25], [0.41, 2.43, 41.24], [3.23, 5.25, 41.24], [3.23, 2.43, 41.25], [0.41, 5.25, 41.25], [1.82, 0.2, 40.66], [5.46, 2.02, 39.93], [5.46, 5.66, 39.93], [1.82, 5.66, 39.94], [1.82, 2.02, 39.93], [1.82, 3.84, 39.21], [5.46, 3.84, 38.62], [3.23, 1.61, 38.62], [0.41, 6.07, 38.62], [0.41, 1.61, 38.62], [3.22, 6.07, 38.62], [5.46, 0.2, 38.03], [0.0, 3.84, 37.31], [3.64, 3.84, 37.31], [3.64, 0.2, 37.31], [-0.0, 0.2, 37.31], [1.82, 0.2, 36.58], [1.82, 3.84, 35.99], [4.05, 6.07, 35.99], [6.87, 1.61, 35.99], [6.86, 6.06, 36.0], [4.05, 1.62, 36.0], [5.46, 3.84, 35.41], [1.82, 5.73, 34.8], [1.82, 1.98, 34.79], [5.46, 2.04, 34.66], [5.46, 5.65, 34.66], [5.46, 0.2, 34.08], [1.82, 0.21, 33.59], [6.96, 5.2, 33.4], [4.02, 2.44, 33.35], [3.96, 5.2, 33.4], [6.89, 2.44, 33.35], [1.82, 2.7, 32.1], [3.55, 0.3, 32.21], [0.09, 0.3, 32.21], [0.15, 3.85, 32.07], [3.48, 3.85, 32.07], [5.46, 3.85, 31.63], [5.46, -0.07, 31.4], [1.82, 5.13, 31.94], [3.35, 4.07, 30.12], [0.29, 4.07, 30.12], [0.43, 6.8, 29.93], [5.46, 5.62, 30.07], [1.82, 5.54, 29.77], [3.2, 6.8, 29.93]], "largest_force_eV_per_A": 0.046}, "notes_on_the_results": {"warnings": ["Ca₂Ta₂O₇'s bare levels, and so the dipole, are those of its partly filled plane, and may be far from a real surface's. So may the line-up, where the crystals hardly bond.", "The joined cell has rearranged, moving an atom of O in Ca₂Ta₂O₇ by 2.0 Å, and another search could end elsewhere.", "Alone, the slab of Ca₂Ta₂O₇ has rearranged, moving an atom of O by 2.6 Å. Its bare levels are that slab's, and the work is measured against it."]}, "run_times": ["structure search with the learned potential PET-MAD and D3 (149 atoms): 480 s on 16 vCPUs (AMD EPYC).", "r²SCAN+rVV10 potentials and edges of a bulk crystal in our DFT code, 2 runs (2 to 22 atoms): 6 to 8 s each on 16 vCPUs (AMD EPYC, Intel Xeon).", "HSE06 band edges of a bulk crystal in our DFT code (2 atoms): 11 s on 16 vCPUs (Intel Xeon).", "HSE06 band edges of a bulk crystal in our DFT code (22 atoms): 15 s on 60 vCPUs (Intel Xeon).", "r²SCAN+rVV10 relaxation of a slab in our DFT code, 3 runs (72 to 149 atoms): 35 to 621 s each on 16 vCPUs (AMD EPYC, Intel Xeon).", "r²SCAN+rVV10 single point of a slab in our DFT code, 3 runs (72 to 149 atoms): 39 to 344 s each on 16 vCPUs (Intel Xeon)."]}